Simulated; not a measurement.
{"property": "nucleation of a metal on a surface: a small cluster, flat against heaped", "metal": "Co", "atoms": 5, "substrate": "α-cristobalite SiO₂(101) with 4.9 Si–H per nm²", "series": ["Co clusters on α-cristobalite SiO₂(101) with 4.9 Si–H per nm², by the number of atoms", "Clusters of 5 atoms on α-cristobalite SiO₂(101) with 4.9 Si–H per nm², by the metal", "Clusters of 5 Co atoms, by the substrate"], "slab": "The slab was cut from the bulk crystal, with two sheets of tetrahedra. Its lowest layers are held at the bulk's places, and their cut bonds are capped with H. Its top was annealed with the learned potential PET-MAD-S 1.6, and r²SCAN+rVV10 then chose among several forms. Its cell has 104 atoms.", "method": "Plane-wave PAW DFT, with a dipole correction, a 2×2 k-mesh and 0.03 eV of Gaussian smearing, from which the energies are extrapolated to none. r²SCAN+rVV10 (cutoff 570 eV) chose the structures. PBEsol (510 eV) and rev-vdW-DF2 (510 eV) relaxed those again wherever they give a value, with no wider search. All are on r²SCAN+rVV10's lattice. In the DFT code each final energy had a search for lower electronic states with collinear spins, which doesn't try every magnetic order. There is no spin–orbit, zero-point or thermal term, and no vibrations were calculated. The free atom is in each method's lowest state, which needn't be the real atom's.", "search": "The learned potentials PET-MAD-S v1.6.0 and PET-OMat-S v1.0.0 (with D3) and a third one relaxed 566 random, grown and altered starts, and any that split or came within 4.3 Å of its periodic image was dropped. r²SCAN+rVV10 at 450 eV on a 1×1 k-mesh shifted off Γ began to relax 20 of their low structures, and went on with 10, of which 2 had the full settings. A potential also chose some of the relaxations' steps, but every structure here ends on DFT's own forces (at most 0.06 eV/Å, or 0.08 in the other relaxed methods).", "definitions": "A cluster is heaped if an atom sits on top of others, or stands over 1.2 Å above one and clearly further from the slab, so an upright one counts. Any other is called flat, and can be tilted, puckered or even three-dimensional. Either may be a saddle. One under which a bond of the slab has parted counts apart, as reacted. Reactions, alloying and defects weren't searched for. But for their difference, the energies are of the lower of flat and heaped, and a positive binding is a gain.", "known_errors": "This method missed our own marks against measurements. In r²SCAN+rVV10, dimers' binding on metals had a median error of 47% (0.09 eV; always guessing the measured median gives 34%), too strong in 6 of 14, with the right sign in 10 of 11 changes over 0.1 eV. Lone atoms' binding, nearly all on metals, had a median error of 26% (0.53 eV; always guessing the measured median gives 15%), too strong in 21 of 26, with the right sign in 48 of 62 changes over 0.1 eV. Whether the flat cluster of six is the lower gave the observed wetting in 50 of 59 pairs, and wrongly said 'wets' in 9 and 'does not wet' in 0, while guessing that metals alone are wetted gets 50. No nitride, silica or passivated face was among these. A search of twice the effort from another seed, on 25 random pairs of this sort, ended over 0.1 eV lower for 8 of 129 structures and as much higher for 1 (by at most 1.2 eV, or 11% of that one's binding against free atoms). It found 6 forms that the first hadn't, and missed 3. With a denser mesh (and a metal one layer thicker) or a wider sheet, the binding per atom of 12 clusters of four against free atoms moved by at most 0.09 eV (2%). Heaped less flat moved by at most 0.11 eV (10% of its mean size), but for one case whose new search missed the lowest heap, by 2.0 eV.", "doubts": ["Some of these results are doubtful; see the notes after them."], "energies_eV": {"binding per atom, against lone adatoms": {"r²SCAN+rVV10": 1.87, "PBEsol": 2.85, "rev-vdW-DF2": 2.46}, "binding of the last atom, against a lone adatom": {"r²SCAN+rVV10": 1.59}, "energy per atom over the bulk metal": {"r²SCAN+rVV10": 2.58, "PBEsol": 2.56, "rev-vdW-DF2": 2.51}, "binding per atom, against free atoms": {"r²SCAN+rVV10": 2.31, "PBEsol": 3.26, "rev-vdW-DF2": 2.66}, "binding against two clusters, of 3 and 2 atoms": {"r²SCAN+rVV10": 2.23, "PBEsol": 3.34, "rev-vdW-DF2": 2.79}}, "agreement_on_the_sign": {"binding per atom, against lone adatoms": "all 3 methods agree"}, "changes_of_form": ["Of the heaped structures that r²SCAN+rVV10 followed, 8 reacted with the surface. So the one that is given may be barely stable, or a saddle."], "forms_not_found": {"flat": "Of the flat structures that r²SCAN+rVV10 followed, 1 became heaped and 5 reacted with the surface."}, "reacted_over_the_lowest_intact_in_r²SCAN+rVV10_eV": -2.52, "structures_in_r²SCAN+rVV10": {"surface_cell_ang": [[12.86, 0.0], [-2.05, 12.69]], "heaped": {"shape": "three-dimensional", "raised_atoms": 1, "distances_between_neighbours_ang": [2.26, 2.28, 2.31, 2.31, 2.32, 2.34, 2.37, 2.58, 2.65], "each_atom's_nearest_in_the_slab_ang": ["H 1.59, Si 2.25", "O 2.14, O 2.16, O 2.37", "O 3.45", "H 1.58, Si 2.22", "H 1.64, Si 2.30"], "heights_over_the_clean_slab's_highest_atom_but_H_ang": [1.7, 0.61, 2.94, 1.94, 2.15], "largest_move_of_a_slab_atom_but_H_ang": 0.61, "bader_charge_e": 0.35, "atoms'_Hirshfeld_moments_muB": [1.3, 1.8, 1.7, 1.3, 1.4], "moment_of_the_cell_muB": 7.0, "highest_filled_and_lowest_empty_level_on_the_mesh_from_the_vacuum_eV": [-3.85, -3.21], "binding_within_the_cluster_lifted_off_and_frozen_eV": 10.39, "binding_of_that_frozen_cluster_to_the_slab_eV": 1.16, "distance_to_its_periodic_image_ang": 9.2, "atoms_from_its_middle_ang": ["Co 1.76 0.86 -0.16", "Co -0.11 0.24 -1.26", "Co -0.15 0.69 1.07", "Co -1.93 -0.40 0.07", "Co 0.43 -1.39 0.28"], "nearest_slab_atoms_ang": ["H -3.39 0.16 -0.19", "H 2.67 2.11 -0.53", "H 0.52 -2.91 -0.33", "O -0.20 -1.43 -2.60", "O -1.57 1.70 -1.91", "Si -2.78 0.56 -1.74", "Si 2.27 1.77 -2.16", "Si 0.95 -2.30 -1.78", "O 0.80 1.62 -2.95", "Si -0.62 2.41 -3.00", "O 3.34 0.65 -2.68", "O 2.48 -1.76 -1.91", "O -2.70 -0.59 -2.92", "Si -1.63 -1.69 -3.37"]}, "reacted": {"shape": "three-dimensional", "distances_between_neighbours_ang": [2.27, 2.29, 2.31, 2.32, 2.33, 2.36, 2.37, 2.43, 2.86], "each_atom's_nearest_in_the_slab_ang": ["O 2.16, O 2.41", "H 1.75, Si 2.33", "H 3.05, H 3.06", "H 1.72, Si 2.37", "H 1.64, H 1.64"], "heights_over_the_clean_slab's_highest_atom_but_H_ang": [0.62, 2.18, 2.87, 1.74, 3.63], "slab_bonds_parted": {"H–Si": 2}, "largest_move_of_a_slab_atom_but_H_ang": 0.31, "bader_charge_e": 1.33, "atoms'_Hirshfeld_moments_muB": [2.1, 2.1, 2.4, 2.0, 2.2], "moment_of_the_cell_muB": 11.0, "highest_filled_and_lowest_empty_level_on_the_mesh_from_the_vacuum_eV": [-4.59, -3.77], "distance_to_its_periodic_image_ang": 10.0, "atoms_from_its_middle_ang": ["Co -0.78 0.13 -1.59", "Co 0.24 1.52 -0.03", "Co -1.18 -0.34 0.66", "Co 0.67 -1.28 -0.47", "Co 1.04 -0.04 1.42"], "nearest_slab_atoms_ang": ["H 1.65 -1.48 0.94", "H 1.01 1.60 1.54", "O -2.52 -0.29 -2.79", "Si 0.33 2.47 -2.15", "Si 0.30 -2.07 -2.67", "O 0.42 1.29 -3.34", "H -3.46 1.57 -1.38", "Si -3.51 1.04 -2.76", "O -1.21 -2.50 -3.22", "O 1.10 -3.50 -2.68", "O 0.99 -1.22 -3.91", "Si -2.68 -1.88 -3.25", "Si 1.60 0.27 -3.79", "H 3.89 -0.98 -0.86", "O 1.67 3.41 -2.29"]}}, "lone_adatom": {"binding_against_the_free_atom_eV": {"r²SCAN+rVV10": 0.44, "PBEsol": 0.42, "rev-vdW-DF2": 0.2}, "in_r²SCAN+rVV10": {"each_atom's_nearest_in_the_slab_ang": ["O 2.29, O 2.49"], "heights_over_the_clean_slab's_highest_atom_but_H_ang": [1.13], "largest_move_of_a_slab_atom_but_H_ang": 0.17, "bader_charge_e": 0.11, "atoms'_Hirshfeld_moments_muB": [2.7], "moment_of_the_cell_muB": 3.0, "highest_filled_and_lowest_empty_level_on_the_mesh_from_the_vacuum_eV": [-3.62, -2.09]}}, "free_atom's_unpaired_electrons": {"r²SCAN+rVV10": 3.0, "PBEsol": 3.0, "rev-vdW-DF2": 3.0, "HSE06+D3(BJ)": 3.0}, "bulk_metal_cohesive_energy_eV": {"r²SCAN+rVV10": 4.89, "PBEsol": 5.82, "rev-vdW-DF2": 5.17}, "fcc_Co_over_the_hcp_that_is_the_reference_eV": {"r²SCAN+rVV10": -0.04, "PBEsol": 0.02, "rev-vdW-DF2": 0.02}, "clean_slab_in_r²SCAN+rVV10": {"band_edges_from_the_vacuum_on_a_2x2_mesh_through_Gamma_eV": [-8.14, -0.75]}, "other_runs": "Those of the lone adatom, the clean slab and the other references are in this pair's record of two atoms, and each smaller cluster's in its own.", "notes_on_the_results": {"doubts": ["Under the heaped cluster, a slab atom over 4.5 Å away moved by 0.5 Å, so its energy may include a change of the surface itself.", "With 1, 2, 3, 4 and 5 Co a reacted structure lies lower in r²SCAN+rVV10, so the intact ones that the energies use are only metastable.", "The program questioned the state or energy of the lone adatom in HSE06+D3(BJ) (dispersion_reference_change) and the heaped cluster of 4 in HSE06+D3(BJ) (dispersion_reference_change)."]}, "run_times": ["relaxations with a learned potential, and not DFT, 4 runs (109 atoms): 3 to 30 s each on one shared H100.", "search for a cluster's structures on the learned potential PET-MAD-S v1.6.0 (109 atoms): 1,141 s on 8 vCPUs (AMD EPYC).", "search for a cluster's structures on the learned potential PET-OMat-S v1.0.0 (109 atoms): 703 s on 8 vCPUs (AMD EPYC).", "r²SCAN+rVV10 points of a first look at a cluster (first steps chosen on PET-OMat-S v1.0.0, corrected to them), in the DFT code, 13 runs (109 atoms): 244 to 996 s each on 8 vCPUs (AMD EPYC, AMD EPYC 9755, Intel Xeon).", "r²SCAN+rVV10 points of a first look at a cluster, in the DFT code, 3 runs (109 atoms): 215 to 451 s each on 8 vCPUs (AMD EPYC, AMD EPYC 9755, Intel Xeon).", "r²SCAN+rVV10 points of a first look at a cluster (first steps chosen on PET-MAD-S v1.6.0, corrected to them), in the DFT code, 4 runs (109 atoms): 171 to 561 s each on 8 vCPUs (AMD EPYC, AMD EPYC 9755, Intel Xeon).", "r²SCAN+rVV10 points that relax a cluster (first steps chosen on PET-OMat-S v1.0.0, corrected to them), in the DFT code, 8 runs (109 atoms): 815 to 3,864 s each on 8 vCPUs (AMD EPYC, Intel Xeon).", "r²SCAN+rVV10 points that relax a cluster, in the DFT code (109 atoms): 864 s on 8 vCPUs (Intel Xeon).", "r²SCAN+rVV10 points that relax a cluster (first steps chosen on PET-MAD-S v1.6.0, corrected to them), in the DFT code (109 atoms): 671 s on 8 vCPUs (Intel Xeon).", "r²SCAN+rVV10 points that relax a cluster, with the search for lower states (first steps chosen on PET-MAD-S v1.6.0, corrected to them), in the DFT code (109 atoms): 2,051 s on 16 vCPUs (Intel Xeon).", "r²SCAN+rVV10 points that relax a cluster, with the search for lower states, in the DFT code (109 atoms): 1,210 s on 16 vCPUs (Intel Xeon).", "PBEsol points that relax a cluster, with the search for lower states (first steps chosen on PET-MAD-S v1.6.0, corrected to them), in the DFT code (109 atoms): 613 s on 16 vCPUs (Intel Xeon).", "rev-vdW-DF2 points that relax a cluster, with the search for lower states (first steps chosen on PET-MAD-S v1.6.0, corrected to them), in the DFT code (109 atoms): 600 s on 16 vCPUs (Intel Xeon).", "r²SCAN+rVV10 single points of a cluster lifted off its slab, with the search for lower states, in the DFT code (5 atoms): 957 s on 8 vCPUs (Intel Xeon)."]}